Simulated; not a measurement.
{"reaction": "CoCp(CO) + GeH4 → CoH(GeH3)Cp(CO)", "what": "Oxidative addition in the gas: the metal inserts into the Ge–H bond of GeH4.", "abbreviations": {"Cp": "cyclopentadienyl, C5H5"}, "about": "One reaction of two uncharged molecules in the gas. The first is a precursor for atomic layer or chemical vapour deposition, a fragment of one or the product of its earlier exchanges, and the other a co-reactant, etchant, by-product or radical that it may meet. Such reactions run where doses overlap, and are only analogues of those on a surface. The reaction was listed by rule, so the same pair may react faster in another way, and its molecules may never have been made. Each is taken as a monomer, though some, such as BH3 and many of Al's, dimerise. Formulas show which atoms are joined, and no multiple bonds.", "method": {"program": "PySCF 2.15.1, in Gaussian basis sets with density fitting. Elements beyond Kr have scalar-relativistic core potentials, and lighter ones no relativity.", "search": "The learned potential OrbMol-v2 searched each molecule's shapes, conformers and spins. It sought the path from random guesses with the bonds half made, and by drawing the free molecules together, and followed each saddle down on both sides. Isomers of one complex are taken to interconvert freely.", "structures": "The lowest few forms of each molecule and the lowest path's saddles were relaxed in ωB97X-D3(BJ), in def2-TZVP with def2-SVP on C and H. So were that path's intermediates, and the reactants' complex and the deepest one where the potential binds them by over 34 kJ/mol, in one whole spin. That functional also gave the harmonic vibrations (by finite differences), the dipoles, the Mayer bond orders and the Hirshfeld charges, whose free atoms are spherical, spin-restricted Hartree–Fock ones.", "energies": "Single points on those structures in def2-TZVPD, with no counterpoise correction. ωB97M-V is the main method, and each molecule has the spin that is lowest in it. Open shells are unrestricted, and so is a singlet saddle, pair's complex or molecule with a partly filled d shell, where ωB97X-D3(BJ) finds that lower. Those states were tested for stability only in that functional, from which the others start. The d⁰ molecules of Cr, Ru and Os were tested too, unless a doubt says otherwise, but are taken as open shells only where all four functionals prefer that by 8 kJ/mol or more, since exact exchange favours it. Other singlet molecules are restricted and untested. r²SCAN has no exact exchange, and usually puts barriers too low. Spin–orbit coupling is left out, but for the levels of free O, OH and halogen atoms, which are from separate first-order PBE0 runs in our DFT code.", "CCSD(T)": "On restricted Hartree–Fock orbitals with a frozen core, in def2-TZVPP, plus MP2's change on going to def2-QZVPP. It isn't extrapolated to a complete basis. Transition metals' outer s and p shells, and the d shells of Ga to Br and In to I, are correlated in these valence bases with no counterpoise correction, which overbinds their saddles and complexes (by up to 26 kJ/mol, or 39%, in a few tests in MP2).", "thermal_terms": "Ideal gases at 1 bar, of rigid rotors with unscaled harmonic vibrations, each in one conformer. The entropy of modes under about 100 cm⁻¹ is damped by Grimme's formula. All the methods share these terms.", "rates": "Transition-state theory from the free reactants over each saddle, with Eckart's tunnelling. That is in series with their meeting, as hard spheres 5 Å across, and with the products' parting, by detailed balance with such a meeting (or for a single product, with its falling apart at kT/h). They're forward rates, in the limit of high pressure, with any complex in a steady state. An error of 10 kJ/mol changes one eightfold at 300 °C. The shared entropies' error can be tenfold too, and isn't in the spread."}, "known_errors": ["Against measurements on small molecules, ωB97M-V missed three of our five marks. Its reaction enthalpies are off by 7 kJ/mol on average (8%) in 27 cases with no transition metal, which passed, and by 20 (24%) in 14 with one, which missed. Its 16 rates of abstraction are off threefold on average, which passed. Its 12 other rates are off twentyfold, and their changes between like cases by 106%, which missed. The worst are its only two of transition metals: Ti(NMe2)4 with NH3 is ten million times too slow, for no known reason, and Fe(CO)4 with H2, which changes spin, 20,000 times too fast. Its 20 activation energies are off by 7 kJ/mol (42%), which missed. In that order CCSD(T), which lacks that Ti case, is off by 6%, 16%, elevenfold, eightfold and 21%. Four more cases have no calculated rate. Nearly all the rates are of silanes and germanes, and none is of Mo, W, Ru, Rh or Ir, nor of an exchange between centres, a silylation, an addition to an oxo or a transfer of O.", "In 47 random cases with a rate, most of them small, a separate search from other random starts gave one over ten times higher in 1 (2%), by 300,000 times, and over ten times lower in 2.", "DFT refines only the potential's lowest saddle for a stage, unless that fails. "], "molecules": {"CoCp(CO)": {"spin": "triplet", "charges_e": ["Co +0.15"], "dipole_D": 1.0, "symmetry_number": 1}, "GeH4": {"spin": "singlet", "reacting_bonds": ["Ge–H 1.53 Å, order 0.96"], "charges_e": ["Ge +0.24"], "dipole_D": 0.0, "symmetry_number": 12}, "CoH(GeH3)Cp(CO)": {"spin": "singlet", "reacting_bonds": ["Co–Ge 2.29 Å, order 0.79", "Co–H 1.46 Å, order 0.75"], "charges_e": ["Co -0.03"], "dipole_D": 2.86, "symmetry_number": 1}}, "the_parted_bond_in_the_product": "Ge–H 2.31 Å, order 0.10", "reaction_enthalpy_at_298_K_kJ_mol": {"ωB97M-V": -62.6, "PW6B95-D3(BJ)": -56.0, "PBE0-D3(BJ)": -66.1, "r²SCAN-D4": -119.6, "CCSD(T)": -135.2, "range": "79.2 kJ/mol, 90% of their mean size", "signs": "agree"}, "of_which_zero_point_kJ_mol": 11.6, "reaction_entropy_at_298_K_J_mol_K": -161.4, "ωB97M-V_reaction_free_energy_at_1_bar_kJ_mol": {"100 °C": -2.1, "200 °C": 14.1, "300 °C": 30.3, "400 °C": 46.2}, "paths": [{"whole_spin": "singlet", "tries": 72, "path": "The lowest found. A lower one may exist.", "stages": [{"no_barrier": "On the potential the free reactants can fall together into the product with no barrier. ωB97X-D3(BJ) single points at 23 places on that approach, from +70 to -86 kJ/mol over those molecules in their lowest spins, show none over 4 kJ/mol, though one between two of them wouldn't show, and that functional and basis tend to bind more than ωB97M-V does."}]}, {"whole_spin": "triplet", "tries": 240, "path": "None was found, which doesn't show that the reaction is slow."}], "rates": {"whole_spin": "singlet", "no_saddle": "The methods enter only by the reaction's free energy, so their agreement says nothing of the rate's error.", "°C": [100, 200, 300, 400], "log10_rate_constant_cm3_per_molecule_and_s": {"ωB97M-V": [-9.5, -9.5, -9.5, -9.7], "PW6B95-D3(BJ)": [-9.5, -9.5, -9.7, -10.1], "PBE0-D3(BJ)": [-9.5, -9.5, -9.5, -9.6], "r²SCAN-D4": [-9.5, -9.5, -9.4, -9.4], "CCSD(T)": [-9.5, -9.5, -9.4, -9.4], "range": [0.0, 0.0, 0.3, 0.7]}, "ωB97M-V_log10_chance_per_collision": [0.0, 0.0, -0.1, -0.3], "ωB97M-V_limited_at_300_°C_by": "the reactants' meeting, so this is only a ceiling, and the need to line up can make the real rate far lower"}, "doubts": ["A single product has to lose its energy in collisions, so at a reactor's low pressure the rate can be far lower, or the product may fall apart in another way.", "Some of these results are doubtful; see the notes after them."], "notes_on_the_results": {"doubts": ["The rate is the singlet path's, which the reactants in their lowest spins can reach only by a change of spin. That crossing wasn't calculated, and can make it far slower."]}, "run_times": ["search over shapes, conformers and spins, with the learned potential OrbMol-v2, 3 runs (5 to 18 atoms): 10 to 124 s each on 4 vCPUs (AMD EPYC, Intel Xeon).", "ωB97X-D3(BJ) relaxations and vibrations, and single points in four functionals, in PySCF, 2 runs (13 to 18 atoms): 1,400 to 2,079 s each on 8 vCPUs (AMD EPYC).", "ωB97X-D3(BJ) relaxations and vibrations, and single points in four functionals, in PySCF (5 atoms): 24 s on 4 vCPUs (AMD EPYC).", "search for a reaction's path, with the learned potential OrbMol-v2, 3 runs (18 atoms): 428 to 1,145 s each on 16 vCPUs (AMD EPYC).", "ωB97X-D3(BJ) single points along a path, in PySCF (18 atoms): 3,256 s on 8 vCPUs (AMD EPYC).", "CCSD(T) in a triple-zeta basis, and MP2 in that and a quadruple-zeta one, in PySCF, 2 runs (13 to 18 atoms): 13,926 to 19,295 s each on 32 vCPUs (AMD EPYC, Intel Xeon).", "CCSD(T) in a triple-zeta basis, and MP2 in that and a quadruple-zeta one, in PySCF (5 atoms): 44 s on 4 vCPUs (AMD EPYC)."]}